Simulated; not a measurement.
{"property": "segregation of a dopant, solute or vacancy to a planar fault", "host": "HfN", "host_structure": "rock-salt", "fault": "coherent twin boundary through the cations on (1 1 1)", "guest": "W on a site of Hf", "series": ["Guests on sites of Hf at the coherent twin boundary through the cations on (1 1 1) in rock-salt HfN"], "definition": "A segregation energy is that of the cell with the guest at a site, less that with it at the reference, 7.9 Å from the fault's middle. A negative one means that the fault binds the guest. The crystal is mirrored across the boundary.", "method": "r²SCAN, with plane waves and PAW, in a fixed periodic cell of 252 sites, in which the faults lie 18 Å apart and the guest 9.6 Å from its images. The learned potential PET-MAD, which knows no charge, relaxed 12 starts, with the guest or its neighbours pushed off each site. r²SCAN relaxed every atom, from each ideal site, keeping each start's symmetry. The plane waves faded out smoothly about a cutoff of 510 eV, with Gaussian smearing of 0.2 eV, and energies are taken to zero width. It was relaxed on 3×3×1 k-points, and its energy is on 8×8×2. The DFT code's search for lower electronic states ran on each final structure, on the coarser mesh, and included magnetic ones. PBEsol and RPBE repeated the main sites as single points on r²SCAN's structures, at 480 and 480 eV. The structures were scaled by 0.995 for PBEsol and 1.011 for RPBE, which brings the pure host to that functional's own volume. There is no spin–orbit coupling, and no vibration or temperature. Neighbours are listed out to 2.76 Å, or to 1.22 times the nearest one's distance if that is more. As the guest left the centre of a far site, it was also pushed that way at each site where it had stayed at the centre, and relaxed again. The guest was also pushed 0.3 Å and relaxed again, at the twin's own site along the normal and both ways in the plane, and at the farthest site along the normal.", "known_errors": "These segregation energies haven't been checked against measurements. Wider or longer cells, or denser k-meshes, moved the energies of ten substitutional solutes in nonmagnetic elemental metals by 0.005 eV (5%) on average, and at most by 0.02. Larger cells weren't tried in compounds. A search with three times the starts and no symmetry changed one of 13 cases drawn at random, none of them an interstitial, by over 0.01 eV. That was Ni in TiN, by 0.06, which can leave its site in several directions. A metal's expansion is an estimate, corrected by the finer mesh's stress and a guessed stiffness, and can differ by 0.05 Å from its relaxed structure's.", "doubts": ["Some of these results are doubtful; see the notes after them."], "segregation_energy_on_the_site_nearest_the_fault's_middle_eV": {"r2SCAN": 0.299, "PBEsol": 0.057, "RPBE": 0.193}, "agreement": "The methods agree on the sign. They span 0.242, or 132% of their mean size.", "lowest_site_near_the_fault": {"height_ang": -2.65, "segregation_energy_eV": {"r2SCAN": -0.031, "PBEsol": 0.057, "RPBE": 0.014}}, "sites": [{"height_ang": 0.0, "segregation_energy_eV": {"r2SCAN": 0.299, "PBEsol": 0.057, "RPBE": 0.193}, "r2SCAN": {"without_the_guest": {"neighbours_ang": "6 N at 2.313", "bader_charge_e": 1.76}, "neighbours_ang": "6 N at 2.273", "move_off_the_site_ang": 0.0, "bader_charge_e": 1.13, "segregation_on_the_coarser_mesh_eV": 0.141}}, {"height_ang": -2.65, "segregation_energy_eV": {"r2SCAN": -0.031, "PBEsol": 0.057, "RPBE": 0.014}, "r2SCAN": {"without_the_guest": {"neighbours_ang": "3 N at 2.235, 3 N at 2.255", "bader_charge_e": 2.11}, "neighbours_ang": "3 N at 2.227, 3 N at 2.321", "move_off_the_site_ang": 0.25, "bader_charge_e": 1.19, "segregation_on_the_coarser_mesh_eV": -0.114}}, {"height_ang": -5.28, "segregation_energy_eV": {"r2SCAN": -0.08}, "r2SCAN": {"without_the_guest": {"neighbours_ang": "3 N at 2.259, 3 N at 2.279", "bader_charge_e": 2.0}, "neighbours_ang": "3 N at 2.270, 3 N at 2.323", "move_off_the_site_ang": 0.14, "bader_charge_e": 1.15, "segregation_on_the_coarser_mesh_eV": -0.147}}, {"height_ang": -7.87, "role": "the reference", "stands_at_eV": 0.0, "r2SCAN": {"without_the_guest": {"neighbours_ang": "3 N at 2.257, 3 N at 2.265", "bader_charge_e": 2.03}, "neighbours_ang": "3 N at 2.283, 3 N at 2.308", "move_off_the_site_ang": 0.06, "bader_charge_e": 1.19}}], "change_in_the_fault's_energy_for_each_percent_of_those_sites_mJ_per_m2": {"about": "It's an estimate for dilute guests spread at random, with no segregation. One part sums the energies on the 3 atomic planes of Hf nearest the fault, and is uncertain by about 4.3, from the reference alone. The other is from the fault's own stress, as each per cent changes the lattice by −0.04%, taken as alike along all axes.", "r2SCAN": 1.9, "its_parts": {"from_the_sites": 4.3, "from_the_lattice": -2.4}}, "relaxation_volume_at_the_reference_from_the_cell's_pressure_r2SCAN_ang3": -2.8, "clean_fault_r2SCAN": {"energy_mJ_per_m2": -98.4, "expansion_along_the_normal_ang": 0.09, "volume_for_each_site_ang3": 11.64}, "perfect_crystal_r2SCAN": {"space_group": "Fm-3m (225)", "unstrained_cell_to_which_the_indices_refer": {"a_ang": 4.526, "b_ang": 4.526, "c_ang": 4.526, "alpha": 90.0, "beta": 90.0, "gamma": 90.0}, "bulk_modulus_at_fixed_shape_and_sites_GPa": 282}, "structures_r2SCAN": {"about": "The atoms are those nearest the guest, in Å from it, with z along the fault's normal.", "cell_ang": [[9.6, 0.0, 0.0], [-4.8, 8.314, 0.0], [0.0, 0.0, 36.737]], "at_a_height_of_0.0_ang": ["W 0.000 0.000 0.000", "N -1.571 -0.907 -1.369", "N -1.571 -0.907 1.369", "N 0.000 1.814 -1.369", "N 0.000 1.814 1.369", "N 1.571 -0.907 -1.369", "N 1.571 -0.907 1.369", "Hf 1.584 2.751 0.000", "Hf -1.590 -2.747 0.000", "Hf 3.174 -0.004 0.000", "Hf 1.590 -2.747 0.000", "Hf -3.174 -0.004 0.000", "Hf -1.584 2.751 0.000", "Hf 1.601 0.924 -2.665", "Hf 1.601 0.924 2.665", "Hf 0.000 -1.849 -2.665", "Hf 0.000 -1.849 2.665", "Hf -1.601 0.924 -2.665", "Hf -1.601 0.924 2.665", "N 3.184 1.838 -1.379", "N 0.000 -3.676 -1.379", "N -3.184 1.838 -1.379", "N 3.184 1.838 1.379", "N 0.000 -3.676 1.379", "N -3.184 1.838 1.379", "N 0.000 0.000 -3.934", "N 0.000 0.000 3.935"], "at_the_reference": ["W 0.000 0.000 0.000", "N -1.638 -0.946 -1.277", "N 0.000 1.892 -1.277", "N 1.638 -0.946 -1.277", "N 1.609 0.929 1.370", "N 0.000 -1.857 1.370", "N -1.609 0.929 1.370", "Hf 1.580 0.912 -2.527", "Hf 0.000 -1.825 -2.527", "Hf -1.580 0.912 -2.527", "Hf 1.580 2.735 0.059", "Hf -1.578 -2.736 0.059", "Hf 3.159 0.001 0.059", "Hf 1.578 -2.736 0.059", "Hf -3.159 0.001 0.059", "Hf -1.580 2.735 0.059", "Hf -1.587 -0.917 2.625", "Hf 0.000 1.833 2.625", "Hf 1.587 -0.917 2.625", "N 0.000 0.000 -3.846", "N 3.201 1.848 -1.250", "N 0.000 -3.696 -1.250", "N -3.201 1.848 -1.250", "N 3.201 -1.848 1.346", "N 0.000 3.696 1.346", "N -3.201 -1.848 1.346", "N 0.000 0.000 3.978"]}, "notes_on_the_results": {"doubts": ["The two farthest sites differ by 0.080 eV, or 27% of the largest energy near the fault, so the reference is that uncertain."]}, "run_times": ["r²SCAN relaxation of the perfect crystal, in the DFT code (2 atoms): 21 s on 8 vCPUs (AMD EPYC).", "a search of a boundary's structures on the learned potential PET-MAD (28 atoms): 53 s on 16 vCPUs (AMD EPYC).", "r²SCAN relaxation of a fault, with single points of it and of the perfect crystal, in the DFT code (28 atoms): 845 s on 16 vCPUs (AMD EPYC).", "a search of a guest's sites and forms on the learned potential PET-MAD (252 atoms): 61 s on 16 vCPUs (Intel Xeon).", "r²SCAN runs of the wide cell without a guest, in the DFT code, 2 runs (252 atoms): 154 to 1,404 s each on 16 vCPUs (AMD EPYC).", "r²SCAN relaxation and single point of a guest at one site, in the DFT code, 8 runs (252 atoms): 2,162 to 3,715 s each on 32 vCPUs (AMD EPYC, Intel Xeon).", "r²SCAN relaxation and single point of a guest at one site, in the DFT code (252 atoms): 136 s on one H100.", "PBEsol search for the perfect crystal's volume, in the DFT code (2 atoms): 9 s on 8 vCPUs (AMD EPYC).", "PBEsol single points on r²SCAN's structures, in the DFT code, 3 runs (252 atoms): 72 to 73 s each on one H100.", "RPBE search for the perfect crystal's volume, in the DFT code (2 atoms): 13 s on 8 vCPUs (AMD EPYC).", "RPBE single points on r²SCAN's structures, in the DFT code, 3 runs (252 atoms): 73 to 74 s each on one H100."]}